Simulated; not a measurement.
{"material": "I-42d AgAlS₂(101) on P-4m2 Ga₂AsP(100) [zincblende (110)]", "family": "junctions of semiconductors and insulators", "design": {"substrate": "Ga2AsP", "film": "AgAlS2", "fit": 1}, "method": "One abrupt interface between two stoichiometric slabs in vacuum, at 0 K, with the film strained to the substrate. Indices are on the axes of each space group's standard setting. Each crystal was relaxed beforehand in r²SCAN+rVV10 in VASP. The learned potential PET-MAD ranked its faces and endings, and with D3 chose the arrangement, and but for magnetic metals and some other magnets set the film's thinning and inner displacements and each slab's far face, which DFT holds as they are. r²SCAN+rVV10 in our DFT code (PAW, 480 eV, dipole correction) relaxed up to 6 Å on each side of the interface, and the same atoms of each slab alone, for up to three pairs of endings. The values are those of the pair with the highest work of separation less the cost of its two cuts, which is the potential's less what the bare slabs gain in DFT. Band edges are those of the unstrained bulk crystals in HSE06, plus any spin–orbit shift from r²SCAN in VASP, lined up by the atoms' potentials in each slab's middle, and followed to the interface along any field there.", "check_against_measurements": {"summary": "The valence offsets were compared with published measurements on 103 pairs, whatever face was measured, and the conduction offsets on 40, many of them derived from measured gaps. They were 0.91 and 0.93 eV off (root mean square). Half of the valence offsets were within 0.38 eV, but 19 missed by over 1 eV, and the worst by 3.9 eV. Sorted afterwards, those with a face that is said to be made neutral by a partly filled plane, or with a warning of a field, did no better than predicting no change, and those with a gap of over 6 eV were about 1.2 eV off. The work and the dipole are unchecked. About a fifth of the library was added after this comparison: most of its magnets, ordered alloys and semimetals, every crystal of over 24 atoms, and those with Pr, Nd or a noble gas.", "properties": {"valence offset": {"bar": "missed, with a mean error in a change of 0.92 eV, against a bar of 0.35 and 1.76 for predicting no change", "least_change_taken_as_resolved": "0.95 eV"}, "conduction offset": {"bar": "missed, with a mean error in a change of 0.70 eV, against a bar of 0.35 and 1.42 for predicting no change", "least_change_taken_as_resolved": "0.95 eV"}}}, "known_limit": "Our DFT code often warns that a k-mesh, which is shifted off Γ, lacks the crystal's symmetry. For 107 bulk crystals with that warning, the HSE06 gaps were within 0.1 eV of VASP's. Its effect on the slabs is untested.", "warnings": ["Under this face, Ga₂AsP's ordered cell has planes with unlike shares of As and P, where a random alloy's are alike. So its bare levels and the values belong to this ordering and ending, and needn't be the alloy's.", "Ga₂AsP is a small ordered cell, which stands for a crystal whose mixed atoms are usually disordered. Its gap and band edges may differ from a random one's by a few tenths of an eV.", "Nothing tests how far the two crystals would react in time, or whether this interface could be grown. Other faces, endings or oxygen contents can give very different values."], "substrate": {"formula": "Ga2AsP", "space_group": "P-4m2", "lattice_lengths_A": [3.912, 3.912, 5.561], "face": "(100)", "cells_in_the_ending": 1, "outer_planes_before_relaxing": "GaP, GaAs at 2.0 Å", "on_the_relaxed_bare_face": "each element's outermost atom lies at a depth of 0.0 Å for P, 0.5 Å for Ga and 2.1 Å for As", "hse06_gap_eV": 1.76, "r2scan_rvv10_gap_without_spin_orbit_coupling_eV": 1.45, "spin_orbit_coupling_included": true, "bare_ionisation_energy_eV": 5.4, "bare_electron_affinity_eV": 3.64}, "film": {"formula": "AgAlS2", "space_group": "I-42d", "lattice_lengths_A": [5.707, 5.707, 10.278], "face": "(101)", "cells_in_the_ending": 1, "outer_planes_before_relaxing": "Ag, S at 0.6 Å, Ag at 1.2 Å, S at 2.1 Å", "on_the_relaxed_bare_face": "each element's outermost atom lies at a depth of 0.0 Å for S, 0.4 Å for Ag and 2.0 Å for Al", "note": "The lattice lengths are the unstrained crystal's, and the bare levels the strained film's.", "hse06_gap_eV": 3.19, "r2scan_rvv10_gap_without_spin_orbit_coupling_eV": 2.51, "spin_orbit_coupling_included": true, "bare_ionisation_energy_eV": 6.61, "bare_electron_affinity_eV": 3.41}, "fit": "2 cells of AgAlS₂(101) on 3 of Ga₂AsP(100), with [010] along [001], in 65.3 Å² and 136 atoms; the film is strained by −0.2% and −2.6% in the plane and +1.7% along its normal", "values": {"valence_offset_eV": -1.17, "conduction_offset_eV": 0.26, "work_of_separation_J_per_m2": 0.75, "shortest_distance_across_A": 2.39, "interface_dipole_eV": 0.04, "alignment": "straddling (type I), with the lower conduction edge in Ga₂AsP and the higher valence edge in Ga₂AsP"}, "standard_errors": {}, "definitions": {"valence_offset_eV": "The film's valence edge less the substrate's.", "conduction_offset_eV": "The film's conduction edge less the substrate's.", "work_of_separation_J_per_m2": "The energy to part the interface into two relaxed slabs, with the film still strained.", "shortest_distance_across_A": "The shortest distance between an atom of the substrate and one of the film.", "interface_dipole_eV": "How far joining raises the film's levels against the substrate's, from where a common vacuum level puts them."}, "search": ["the learned potential PET-MAD, with D3's dispersion, relaxed 64 placings of 4 pairs of endings, and has a work of separation of 0.71 J/m² for this one", "Ga₂AsP ends, before relaxing and in one cell of its face, in GaP, GaAs at 2.0 Å", "AgAlS₂ ends, before relaxing and in one cell of its face, in Ag, S at 0.6 Å, Ag at 1.2 Å, S at 2.1 Å", "Ga₂AsP's indices are on its ordered cell's axes, and its (100) is the (110) face of its parent zincblende"], "other_endings": ["in the same DFT with AgAlS₂ ending in S, Al at 0.4 Å, S at 1.0 Å, Al at 1.7 Å, which ranks 0.07 J/m² behind: valence offset −1.33 eV, conduction offset +0.10 eV, dipole +0.22 eV and work of separation 0.69 J/m², with a bare ionisation energy of 6.95 eV for AgAlS₂ and S–P nearest across (its joined cell's furthest atom, of Ga, moved 0.38 Å)", "in the same DFT with Ga₂AsP ending in GaAs, GaP at 2.0 Å and AgAlS₂ ending in S, Al at 0.4 Å, S at 1.0 Å, Al at 1.7 Å, which ranks 0.22 J/m² behind: valence offset −1.16 eV, conduction offset +0.27 eV, dipole +0.40 eV and work of separation 0.54 J/m², with a bare ionisation energy of 5.39 eV for Ga₂AsP, a bare ionisation energy of 6.95 eV for AgAlS₂ and S–As nearest across (its joined cell's furthest atom, of S, moved 0.42 Å)"], "bonding": "shortest distance across 2.39 Å (Ag–P, the film's atom first); contacts within 1.17 times their covalent radii and 0.7 Å of both atoms' shortest: Ag–P 4.6 per nm² at 2.39–2.43 Å, S–Ga 3.1 per nm² at 2.42 Å", "structure": {"cell_A": [[0.0, 5.561, 0.0], [-11.737, 0.0, 0.0], [0.0, 0.0, 56.0]], "symbols": "Ga As Ga P Ga As Ga P Ga As Ga P Ga As Ga P Ga As Ga P Ga As Ga P Ga As Ga P Ga As Ga P Ga As Ga P Ga As Ga P Ga As Ga P Ga As Ga P Ga As Ga P Ga As Ga P Ga As Ga P Ga As Ga P Ga As Ga P Ga As Ga P S Al S Al S Ag S Ag S Al S Al S Ag S Ag S Al S Al S Ag S Ag S Al S Al S Ag S Ag S Al S Al S Ag S Ag S Al S Al S Ag S Ag S Al S Al S Ag S Ag S Al S Al S Ag S Ag", "substrate_atoms": 72, "positions_from_the_learned_potential_A": [[-5.87, 4.55, 7.37], [-7.82, 0.17, 6.63], [-7.82, 1.43, 8.75], [-5.86, 2.78, 8.9], [-5.86, 4.15, 10.85], [-7.82, 0.04, 10.79], [-7.82, 1.44, 12.78], [-5.87, 2.78, 12.78], [-5.87, 4.12, 14.73], [-7.82, 0.0, 14.73], [-7.82, 1.44, 16.69], [-5.87, 2.78, 16.69], [-5.87, 4.12, 18.65], [-7.82, 0.0, 18.65], [-7.82, 1.44, 20.6], [-5.87, 2.78, 20.6], [-5.87, 4.12, 22.56], [-7.82, 0.0, 22.56], [-7.81, 1.41, 24.55], [-5.88, 2.79, 24.53], [-5.87, 4.05, 26.56], [-7.82, 5.51, 26.52], [-7.89, 1.36, 28.5], [-5.9, 2.72, 28.52], [-1.96, 4.55, 7.37], [-3.91, 0.17, 6.63], [-3.91, 1.43, 8.75], [-1.95, 2.78, 8.9], [-1.95, 4.15, 10.85], [-3.91, 0.04, 10.79], [-3.91, 1.44, 12.78], [-1.96, 2.78, 12.78], [-1.96, 4.12, 14.73], [-3.91, 0.0, 14.73], [-3.91, 1.44, 16.69], [-1.96, 2.78, 16.69], [-1.96, 4.12, 18.65], [-3.91, 0.0, 18.65], [-3.91, 1.44, 20.6], [-1.96, 2.78, 20.6], [-1.96, 4.12, 22.56], [-3.91, 0.0, 22.56], [-3.96, 1.4, 24.57], [-1.99, 2.74, 24.44], [-2.02, 4.19, 26.27], [-3.94, 0.03, 26.62], [-3.8, 1.73, 28.49], [-1.89, 3.04, 28.25], [-9.78, 4.55, 7.37], [-11.74, 0.17, 6.63], [-11.73, 1.43, 8.75], [-9.78, 2.78, 8.9], [-9.78, 4.15, 10.85], [-11.73, 0.04, 10.79], [0.0, 1.44, 12.78], [-9.78, 2.78, 12.78], [-9.78, 4.12, 14.73], [0.0, 0.0, 14.73], [0.0, 1.44, 16.69], [-9.78, 2.78, 16.69], [-9.78, 4.12, 18.65], [0.0, 0.0, 18.65], [0.0, 1.44, 20.6], [-9.78, 2.78, 20.6], [-9.78, 4.12, 22.56], [0.0, 0.0, 22.56], [-11.72, 1.47, 24.47], [-9.76, 2.78, 24.5], [-9.76, 4.09, 26.48], [-0.01, 5.51, 26.37], [-0.04, 1.71, 27.94], [-9.82, 2.75, 28.44], [-4.39, 4.28, 49.37], [-2.76, 3.31, 48.35], [-0.77, 4.18, 48.58], [-10.83, 2.93, 47.79], [-3.15, 1.45, 47.24], [-1.19, 5.54, 46.51], [-11.27, 1.81, 45.85], [-3.57, 2.95, 45.24], [-1.64, 4.34, 44.34], [-11.67, 2.94, 43.95], [-4.0, 1.33, 43.29], [-2.19, 0.16, 42.65], [-0.48, 1.56, 42.27], [-4.43, 2.93, 41.37], [-2.6, 4.57, 40.76], [-0.77, 2.91, 40.15], [-4.74, 1.56, 39.26], [-3.03, 0.16, 38.87], [-1.23, 1.33, 38.22], [-11.16, 0.16, 37.58], [-3.58, 4.34, 37.19], [-1.67, 2.93, 36.3], [-11.57, 4.57, 35.68], [-3.93, 0.07, 35.04], [-1.97, 1.45, 34.23], [-0.23, 0.11, 33.77], [-4.21, 3.95, 33.15], [-2.46, 2.66, 32.42], [-0.7, 4.1, 32.17], [-5.0, 0.25, 31.8], [-3.0, 1.23, 30.71], [-1.78, 4.75, 29.93], [-10.26, 1.5, 49.37], [-8.63, 0.53, 48.35], [-6.64, 1.4, 48.58], [-4.96, 0.15, 47.79], [-9.02, 4.23, 47.24], [-7.06, 2.76, 46.51], [-5.4, 4.6, 45.85], [-9.44, 0.17, 45.24], [-7.5, 1.56, 44.34], [-5.8, 0.16, 43.95], [-9.86, 4.11, 43.29], [-8.06, 2.94, 42.65], [-6.35, 4.34, 42.27], [-10.3, 0.15, 41.37], [-8.46, 1.79, 40.76], [-6.64, 0.13, 40.15], [-10.61, 4.34, 39.26], [-8.9, 2.94, 38.87], [-7.1, 4.11, 38.22], [-5.29, 2.94, 37.58], [-9.45, 1.56, 37.19], [-7.53, 0.15, 36.3], [-5.7, 1.79, 35.68], [-9.72, 2.89, 35.01], [-7.89, 4.51, 34.12], [-6.14, 3.09, 33.91], [-10.34, 1.44, 33.02], [-8.44, 0.44, 32.45], [-6.76, 1.88, 32.17], [-10.67, 3.75, 30.49], [-8.55, 5.44, 30.29], [-6.73, 3.83, 30.48]], "relaxed_positions_A": [[-5.87, 4.55, 7.37], [-7.82, 0.17, 6.63], [-7.82, 1.43, 8.75], [-5.86, 2.78, 8.9], [-5.86, 4.15, 10.85], [-7.82, 0.04, 10.79], [-7.82, 1.44, 12.78], [-5.87, 2.78, 12.78], [-5.87, 4.12, 14.73], [-7.82, 0.0, 14.73], [-7.82, 1.44, 16.69], [-5.87, 2.78, 16.69], [-5.87, 4.12, 18.65], [-7.82, 0.0, 18.65], [-7.82, 1.44, 20.6], [-5.87, 2.78, 20.6], [-5.87, 4.12, 22.56], [-7.82, 0.0, 22.56], [-7.81, 1.41, 24.55], [-5.87, 2.79, 24.53], [-5.87, 4.05, 26.57], [-7.82, 5.51, 26.53], [-7.89, 1.37, 28.51], [-5.9, 2.72, 28.52], [-1.96, 4.55, 7.37], [-3.91, 0.17, 6.63], [-3.91, 1.43, 8.75], [-1.95, 2.78, 8.9], [-1.95, 4.15, 10.85], [-3.91, 0.04, 10.79], [-3.91, 1.44, 12.78], [-1.96, 2.78, 12.78], [-1.96, 4.12, 14.73], [-3.91, 0.0, 14.73], [-3.91, 1.44, 16.69], [-1.96, 2.78, 16.69], [-1.96, 4.12, 18.65], [-3.91, 0.0, 18.65], [-3.91, 1.44, 20.6], [-1.96, 2.78, 20.6], [-1.96, 4.12, 22.56], [-3.91, 0.0, 22.56], [-3.96, 1.4, 24.56], [-1.99, 2.74, 24.44], [-2.02, 4.19, 26.26], [-3.94, 0.04, 26.62], [-3.79, 1.73, 28.49], [-1.89, 3.04, 28.26], [-9.78, 4.55, 7.37], [-11.74, 0.17, 6.63], [-11.73, 1.43, 8.75], [-9.78, 2.78, 8.9], [-9.78, 4.15, 10.85], [-11.73, 0.04, 10.79], [0.0, 1.44, 12.78], [-9.78, 2.78, 12.78], [-9.78, 4.12, 14.73], [0.0, 0.0, 14.73], [0.0, 1.44, 16.69], [-9.78, 2.78, 16.69], [-9.78, 4.12, 18.65], [0.0, 0.0, 18.65], [0.0, 1.44, 20.6], [-9.78, 2.78, 20.6], [-9.78, 4.12, 22.56], [0.0, 0.0, 22.56], [-11.71, 1.47, 24.48], [-9.76, 2.78, 24.51], [-9.76, 4.08, 26.5], [-0.01, 5.5, 26.37], [-0.05, 1.69, 27.96], [-9.83, 2.74, 28.45], [-4.39, 4.29, 49.38], [-2.76, 3.32, 48.36], [-0.77, 4.19, 48.59], [-10.82, 2.94, 47.8], [-3.15, 1.46, 47.24], [-1.19, 5.55, 46.51], [-11.26, 1.82, 45.86], [-3.56, 2.96, 45.25], [-1.63, 4.35, 44.34], [-11.66, 2.95, 43.95], [-3.99, 1.34, 43.3], [-2.18, 0.17, 42.66], [-0.47, 1.56, 42.27], [-4.43, 2.94, 41.38], [-2.59, 4.58, 40.76], [-0.77, 2.92, 40.15], [-4.73, 1.57, 39.27], [-3.03, 0.17, 38.88], [-1.22, 1.34, 38.22], [-11.16, 0.17, 37.58], [-3.57, 4.35, 37.2], [-1.66, 2.94, 36.3], [-11.56, 4.58, 35.69], [-3.92, 0.08, 35.04], [-1.97, 1.46, 34.24], [-0.22, 0.12, 33.77], [-4.21, 3.95, 33.15], [-2.45, 2.68, 32.43], [-0.7, 4.12, 32.18], [-4.98, 0.26, 31.81], [-2.99, 1.25, 30.72], [-1.76, 4.78, 29.92], [-10.26, 1.5, 49.38], [-8.63, 0.54, 48.36], [-6.63, 1.41, 48.59], [-4.96, 0.16, 47.8], [-9.01, 4.24, 47.24], [-7.06, 2.77, 46.51], [-5.39, 4.6, 45.86], [-9.43, 0.18, 45.25], [-7.5, 1.57, 44.34], [-5.79, 0.17, 43.95], [-9.86, 4.12, 43.3], [-8.05, 2.95, 42.66], [-6.34, 4.35, 42.27], [-10.3, 0.16, 41.38], [-8.46, 1.8, 40.76], [-6.63, 0.14, 40.15], [-10.6, 4.35, 39.27], [-8.89, 2.95, 38.88], [-7.09, 4.12, 38.22], [-5.29, 2.95, 37.58], [-9.44, 1.56, 37.2], [-7.53, 0.16, 36.3], [-5.69, 1.8, 35.69], [-9.73, 2.89, 35.01], [-7.88, 4.5, 34.12], [-6.14, 3.09, 33.9], [-10.33, 1.45, 33.02], [-8.43, 0.43, 32.46], [-6.76, 1.88, 32.16], [-10.67, 3.77, 30.49], [-8.57, 5.45, 30.29], [-6.72, 3.86, 30.45]], "largest_force_eV_per_A": 0.017}, "run_times": ["structure search with the learned potential PET-MAD and D3 (136 atoms): 346 s on 16 vCPUs (AMD EPYC).", "r²SCAN+rVV10 potentials and edges of a bulk crystal in our DFT code, 2 runs (4 to 8 atoms): 5 to 7 s each on 16 vCPUs (AMD EPYC, Intel Xeon).", "HSE06 band edges of a bulk crystal in our DFT code, 2 runs (4 to 8 atoms): 6 to 9 s each on 16 vCPUs (AMD EPYC).", "r²SCAN+rVV10 relaxation of a slab in our DFT code, 7 runs (64 to 136 atoms): 40 to 913 s each on 16 vCPUs (AMD EPYC, Intel Xeon).", "r²SCAN+rVV10 single point of a slab in our DFT code, 7 runs (64 to 136 atoms): 26 to 318 s each on 16 vCPUs (AMD EPYC, Intel Xeon)."]}